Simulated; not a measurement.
{"formula": "Y11Nb3O24", "space_group": "P1", "property": "Bader charges", "method": {"name": "r²SCAN, with Bader's analysis of the density", "program": "our DFT code", "known_error": "In our tests on over 100 crystals, our DFT code's and VASP's mean charges of an element differed by 0.01 e in the median, and by about 0.3 e at most, in perchlorates, where our DFT code's match a calculation with all the electrons."}, "notes": ["Sites are numbered by element in the order of the structure's list, and are given only where an element's atoms differ by 0.05 e or more.", "A Bader charge is not an oxidation state: in a salt it's usually smaller, and in an alloy it also counts how the atoms share the space.", "Our own script averages the atoms' charges, and gives any maximum of the density on a bond between two like atoms of a non-metal or metalloid to those atoms.", "The remaining notes are on the crystal's structure and ground state.", "In a wide-gap oxide of Ti, V, Nb, Ta, Mo or W, the gap in r²SCAN is typically 0 to 15% below the measured edge of absorption, by our tests."], "values": {"mean_charges_e": {"Y": 2.24, "Nb": 2.86, "O": -1.38}, "charges_of_unlike_sites_e": {"O1": -1.38, "O2": -1.45, "O3": -1.44, "O4": -1.45, "O5": -1.31, "O6": -1.33, "O7": -1.33, "O8": -1.37, "O9": -1.37, "O10": -1.36, "O11": -1.44, "O12": -1.38, "O13": -1.33, "O14": -1.45, "O15": -1.34, "O16": -1.37, "O17": -1.44, "O18": -1.36, "O19": -1.36, "O20": -1.44, "O21": -1.37, "O22": -1.33, "O23": -1.45, "O24": -1.33}, "mean_basin_volumes_Å3": {"Y": 12.4, "Nb": 9.4, "O": 14.3}}, "structure": {"cell": {"a": 8.298, "b": 8.341, "c": 8.4, "alpha": 70.84, "beta": 72.43, "gamma": 71.55}, "sites": [["Y", "1a", 0, 0, 0], ["Y", "1a", 0.0204, 0.8065, 0.6688], ["Y", "1a", 0.1928, 0.3597, 0.8846], ["Y", "1a", 0.2224, 0.1716, 0.547], ["Y", "1a", 0.3222, 0.9756, 0.2096], ["Y", "1a", 0.4964, 0.4984, 0.4829], ["Y", "1a", 0.5272, 0.3044, 0.1543], ["Y", "1a", 0.6888, 0.8657, 0.3792], ["Y", "1a", 0.715, 0.6658, 0.0452], ["Y", "1a", 0.8331, 0.4644, 0.6923], ["Y", "1a", 0.8868, 0.1964, 0.3512], ["Nb", "1a", 0.1001, 0.5956, 0.2815], ["Nb", "1a", 0.4001, 0.6835, 0.8271], ["Nb", "1a", 0.6059, 0.0815, 0.7666], ["O", "1a", 0.0108, 0.3782, 0.4073], ["O", "1a", 0.034, 0.2408, 0.7827], ["O", "1a", 0.0963, 0.1706, 0.1104], ["O", "1a", 0.1175, 0.0065, 0.4537], ["O", "1a", 0.1865, 0.802, 0.1727], ["O", "1a", 0.2107, 0.8894, 0.7831], ["O", "1a", 0.2713, 0.5255, 0.0262], ["O", "1a", 0.2862, 0.5992, 0.6936], ["O", "1a", 0.3163, 0.4416, 0.3597], ["O", "1a", 0.3969, 0.2278, 0.6747], ["O", "1a", 0.4436, 0.0749, 0.354], ["O", "1a", 0.4725, 0.1635, 0.9811], ["O", "1a", 0.5074, 0.8576, 0.8767], ["O", "1a", 0.5357, 0.7502, 0.2789], ["O", "1a", 0.5816, 0.6678, 0.6145], ["O", "1a", 0.6076, 0.5138, 0.9248], ["O", "1a", 0.6816, 0.417, 0.2542], ["O", "1a", 0.6988, 0.2913, 0.6364], ["O", "1a", 0.7441, 0.9874, 0.5636], ["O", "1a", 0.777, 0.0915, 0.1902], ["O", "1a", 0.8136, 0.9446, 0.8689], ["O", "1a", 0.9042, 0.7136, 0.1715], ["O", "1a", 0.9418, 0.5673, 0.8504], ["O", "1a", 0.9678, 0.6764, 0.486]], "relaxed_in": "r²SCAN", "starting_structure": "a guess, made by putting other elements into another crystal's structure, and relaxing or resizing it with learned potentials"}, "ground_state": {"method": "r²SCAN", "program": "our DFT code", "energy_above_hull_meV_per_atom": 0, "magnetic_order": "none"}, "run_times": {"this_property": ["Our DFT code, r²SCAN single point with Bader charges (38 atoms, 80 k-points): 45 s on 16 vCPUs (AMD EPYC)."]}}